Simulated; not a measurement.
{"subject": "Diffusion of Cu along the Σ9 (221)[1-10] symmetric tilt boundary of Au (fcc)", "series": ["Solutes and the host's own atoms diffusing along the Σ9 (221)[1-10] symmetric tilt boundary of Au (fcc), in which the moving element changes", "Diffusion of Cu along grain boundaries of Au (fcc), in which the boundary changes", "Diffusion of Cu along the Σ9 (221)[1-10] symmetric tilt boundary of metals, in which the host changes"], "method": "Plane-wave PAW r²SCAN, at a cutoff of 450 eV, with no spin–orbit coupling, zero-point energy, tunnelling or entropy. The periodic cell has 114 sites and one defect, 8.7 Å from its images. Its size is fixed, as are the atoms at its second boundary, 13.4 Å away. The perfect crystal's cell has 108 sites, and meshes that are about as dense. A learned potential proposed the defect's forms and the hops between them, some of several atoms at once, within about 4.5 Å of the boundary. An optimiser of ours then relaxed on r²SCAN's forces the forms that might be lowest, and the forms and saddles of the lowest routes, aiming at 0.03 eV/Å, on 5 k-points and with a Gaussian smearing of 0.25 eV. Those runs had no spin. It passed by those of the host's hops that the potential, corrected by the case's DFT results, put about 0.3 eV or more under their route's top. Each relaxed hop was traced from end to end, in steps that move no atom by more than about 1 Å, so a short one may have no points but its ends and its top. No frequencies were calculated. Each energy is a single point on 28 k-points, with a search for lower electronic states, extrapolated from a smearing of 0.15 eV. There the program solves a few k-points and interpolates to the rest, and the search's trials take a coarser mesh. The other methods are such single points on r²SCAN's deciding structures, on 28 k-points, scaled to their own volume of Au: PBEsol (360 eV, lengths × 0.9893) and RPBE (360 eV, lengths × 1.0183). Lengths, charges and moments are r²SCAN's. A route is a chain of hops that carries Cu on without end, at least partly along the named direction, and its migration barrier is its highest point over that defect's lowest form. A guest and its vacancy or extra atom travel together, within about half the cell's width, so routes on which they part are left out. Each activation energy counts from the lowest state in its own cell, so where the boundary binds the mover it can have a higher one than the crystal and still carry more. An activation energy adds the cost of forming that defect from the lowest state of Cu in the same cell, with the host's atoms taken from or given to the perfect crystal.", "known_errors": "In random cases without a gap, a second search, twice as hard and on another potential, changed the easiest direction's value by 0.03 eV on average (2% of the mean value), and by over 0.1 eV in 4 of 32, and the other direction's by 0.02 eV on average (1% of the mean value), and by over 0.1 eV in 3 of 32. In tests, mostly of metals' grain boundaries, a new search in a cell of about twice the area changed the easiest direction's value by 0.15 eV on average (8% of the mean value), and by over 0.1 eV in 7 of 12, and the other direction's by 0.13 eV on average (6% of the mean value), and by over 0.1 eV in 3 of 11. One ordered boundary or interface at 0 K isn't a real one, which is more disordered and has many routes.", "lab_check": "This sort missed its lab check, of activation energies in metals. Differences between guests in one metal were off by 0.41 eV, or 148% of their measured size. Differences between metals' self-diffusion were off by 0.50 eV, or 54% of their measured size. Most guests' measurements are of the triple product, which includes segregation, and were compared with the route's top over the guest in the perfect crystal. The median of three of our higher-energy boundaries stood for a polycrystal. Each was taken in its easiest direction, though a real polycrystal needs the harder ones too.", "clean_boundary": {"method": "r²SCAN", "crystal": "fcc", "sigma": 9, "disorientation_deg": 38.94, "energy_J_m2": 0.301, "excess_volume_A": 0.35, "work_of_separation_J_m2": 1.64, "roomiest_hole_radius_A": 2.25, "roomiest_hole_radius_in_the_bulk_A": 2.06, "repeat_in_coincidence_cells": 1, "found_by": "A search of 3,316 trials on interatomic potentials, ranked by the learned PET-MAD, varied the grains' slide, the boundary's number of atoms and its repeat, at the crystal's composition. r²SCAN relaxed the lowest candidates, and this is the lowest of those that ended soundly, or the simplest that ties with it."}, "doubts": ["Some of these results are doubtful; see the notes after them."], "in_the_perfect_crystal": [{"defect": "Cu on a site", "searched": {"PET-MAD": {"starts": 5, "forms": 1}, "r²SCAN": {"forms": 1}}, "forms": [{"form": "A", "Cu": {"neighbours_A": {"Au": [2.86, 2.86, 2.86, 2.86, 2.86, 2.86, 2.86, 2.86, 2.86, 2.86, 2.86, 2.86]}, "next_atom_beyond_those_A": 4.13, "Voronoi_volume_A3": 16.6, "from_the_nearest_Au_site_A": 0.0, "Bader_charge_e": 0.44}, "over_the_lowest_form_eV": {"r²SCAN": 0.0}}], "lowest_form_over_the_lowest_state_of_Cu_here_eV": {"r²SCAN": 0.0, "PBEsol": 0.0, "RPBE": 0.0}}, {"defect": "Cu in place of Au, with one Au vacancy", "searched": {"PET-MAD": {"starts": 20, "forms": 4, "paths": 6}, "r²SCAN": {"forms": 4, "paths": 2}}, "forms": [{"form": "A", "Cu": {"neighbours_A": {"Au": [2.84, 2.84, 2.84, 2.84, 2.84, 2.84, 2.84, 2.85, 2.88, 2.88, 2.88, 2.89]}, "next_atom_beyond_those_A": 4.13, "Voronoi_volume_A3": 16.5, "from_the_nearest_Au_site_A": 0.04, "Bader_charge_e": 0.44}, "emptiest_Au_site_before_it_was_emptied": {"neighbours_A": {"Au": [2.92, 2.92, 2.92, 2.92, 2.92, 2.92, 2.92, 2.92, 2.92, 2.92, 2.92, 2.92]}, "next_atom_beyond_those_A": 4.12, "Voronoi_volume_A3": 17.5}, "nearest_atom_to_that_site_now_A": 2.84, "Cu_to_that_A": 4.08, "over_the_lowest_form_eV": {"r²SCAN": 0.0}}, {"form": "B", "Cu": {"neighbours_A": {"Au": [2.85, 2.85, 2.85, 2.86, 2.86, 2.86, 2.86, 2.86, 2.86, 2.86, 2.87, 2.94]}, "next_atom_beyond_those_A": 4.12, "Voronoi_volume_A3": 16.6, "from_the_nearest_Au_site_A": 0.0, "Bader_charge_e": 0.44}, "emptiest_Au_site_before_it_was_emptied": {"neighbours_A": {"Au": [2.92, 2.92, 2.92, 2.92, 2.92, 2.92, 2.92, 2.92, 2.92, 2.92, 2.92, 2.92]}, "next_atom_beyond_those_A": 4.12, "Voronoi_volume_A3": 17.5}, "nearest_atom_to_that_site_now_A": 2.85, "Cu_to_that_A": 5.84, "over_the_lowest_form_eV": {"r²SCAN": 0.03}}, {"form": "C", "Cu": {"neighbours_A": {"Au": [2.81, 2.81, 2.81, 2.81, 2.84, 2.84, 2.85, 2.85, 2.85, 2.85, 2.86]}, "next_atom_beyond_those_A": 4.1, "Voronoi_volume_A3": 17.1, "from_the_nearest_Au_site_A": 0.02, "Bader_charge_e": 0.43}, "emptiest_Au_site_before_it_was_emptied": {"neighbours_A": {"Au": [2.92, 2.92, 2.92, 2.92, 2.92, 2.92, 2.92, 2.92, 2.92, 2.92, 2.92, 2.92]}, "next_atom_beyond_those_A": 4.12, "Voronoi_volume_A3": 17.5}, "nearest_atom_to_that_site_now_A": 2.79, "Cu_to_that_A": 2.93, "over_the_lowest_form_eV": {"r²SCAN": 0.08}}], "lowest_form_over_the_lowest_state_of_Cu_here_eV": {"r²SCAN": 0.42, "PBEsol": 0.6, "RPBE": 0.3}, "main_hops": [{"hop": 1, "between_forms": ["C", "C"], "atoms_that_move_A": [["Au", 2.66]], "Au_at_the_top": {"neighbours_A": {"Cu": [2.55], "Au": [2.66, 2.69, 2.76, 2.94, 2.94]}, "next_atom_beyond_those_A": 3.3, "Voronoi_volume_A3": 21.3, "Bader_charge_e": -0.07}, "top_over_its_two_ends_eV": {"r²SCAN": [0.35, 0.35]}, "top_over_the_lowest_form_eV": {"r²SCAN": 0.44}}, {"hop": 2, "between_forms": ["C", "C"], "atoms_that_move_A": [["Cu", 2.95]], "Cu_at_the_top": {"neighbours_A": {"Au": [2.55, 2.55, 2.55, 2.56, 3.09, 3.09, 3.11, 3.11]}, "next_atom_beyond_those_A": 3.8, "Voronoi_volume_A3": 20.4, "Bader_charge_e": 0.42}, "top_over_its_two_ends_eV": {"r²SCAN": [0.44, 0.44]}, "top_over_the_lowest_form_eV": {"r²SCAN": 0.52}}], "lowest_route_in_any_direction": {"hops_in_a_repeat": 4, "repeat_A": 2.91, "highest_hop": 2, "migration_barrier_eV": {"r²SCAN": 0.52, "PBEsol": 0.64, "RPBE": 0.49}}}, {"defect": "Cu as an interstitial, or on a site beside an interstitial Au atom", "not_calculated": "The learned potential put this defect's forms, and any routes that it found, over 1 eV above another's."}], "at_the_boundary": [{"defect": "Cu on a site", "searched": {"PET-MAD": {"starts": 22, "forms": 6}, "r²SCAN": {"forms": 4}}, "forms": [{"form": "A", "Cu": {"height_A": 4.02, "neighbours_A": {"Au": [2.78, 2.79, 2.83, 2.83, 2.84, 2.84, 2.86, 2.87, 2.91, 2.91, 2.99, 2.99]}, "next_atom_beyond_those_A": 4.08, "Voronoi_volume_A3": 16.7, "from_the_nearest_Au_site_A": 0.05, "Bader_charge_e": 0.44}, "over_the_lowest_form_eV": {"r²SCAN": 0.0}}, {"form": "B", "Cu": {"height_A": 3.31, "neighbours_A": {"Au": [2.77, 2.82, 2.82, 2.83, 2.87, 2.87, 2.87, 2.87, 2.9, 2.91, 2.91, 2.91]}, "next_atom_beyond_those_A": 4.06, "Voronoi_volume_A3": 16.6, "from_the_nearest_Au_site_A": 0.02, "Bader_charge_e": 0.44}, "over_the_lowest_form_eV": {"r²SCAN": 0.03}}, {"form": "C", "Cu": {"height_A": 1.41, "neighbours_A": {"Au": [2.66, 2.71, 2.79, 2.79, 2.81, 2.81, 2.85, 2.85, 2.87, 2.87]}, "next_atom_beyond_those_A": 3.79, "Voronoi_volume_A3": 17.5, "from_the_nearest_Au_site_A": 0.14, "Bader_charge_e": 0.42}, "over_the_lowest_form_eV": {"r²SCAN": 0.07}}], "lowest_form_over_the_lowest_state_of_Cu_here_eV": {"r²SCAN": 0.0, "PBEsol": 0.0, "RPBE": 0.0}}, {"defect": "Cu in place of Au, with one Au vacancy", "searched": {"PET-MAD": {"starts": 132, "forms": 113, "paths": 432}, "r²SCAN": {"forms": 36, "paths": 13, "further_tops_looked_at": 25}}, "forms": [{"form": "A", "Cu": {"height_A": 1.44, "neighbours_A": {"Au": [2.66, 2.68, 2.77, 2.78, 2.79, 2.82, 2.82, 2.84, 2.85, 2.92]}, "next_atom_beyond_those_A": 3.81, "Voronoi_volume_A3": 17.4, "from_the_nearest_Au_site_A": 0.18, "Bader_charge_e": 0.42}, "emptiest_Au_site_before_it_was_emptied": {"height_A": 3.98, "neighbours_A": {"Au": [2.88, 2.89, 2.89, 2.89, 2.92, 2.92, 2.92, 2.92, 2.94, 2.94, 3.0, 3.0]}, "next_atom_beyond_those_A": 4.1, "Voronoi_volume_A3": 17.7}, "nearest_atom_to_that_site_now_A": 2.69, "Cu_to_that_A": 3.97, "over_the_lowest_form_eV": {"r²SCAN": 0.0}}, {"form": "B", "Cu": {"height_A": 0.63, "neighbours_A": {"Au": [2.61, 2.69, 2.73, 2.73, 2.77, 2.78, 2.79, 2.82, 2.9, 2.9]}, "next_atom_beyond_those_A": 4.01, "Voronoi_volume_A3": 16.4, "from_the_nearest_Au_site_A": 0.03, "Bader_charge_e": 0.4}, "emptiest_Au_site_before_it_was_emptied": {"height_A": 3.98, "neighbours_A": {"Au": [2.88, 2.89, 2.89, 2.89, 2.92, 2.92, 2.92, 2.92, 2.94, 2.94, 3.0, 3.0]}, "next_atom_beyond_those_A": 4.1, "Voronoi_volume_A3": 17.7}, "nearest_atom_to_that_site_now_A": 2.7, "Cu_to_that_A": 5.55, "over_the_lowest_form_eV": {"r²SCAN": 0.0}}, {"form": "C", "Cu": {"height_A": 3.33, "neighbours_A": {"Au": [2.76, 2.8, 2.81, 2.81, 2.85, 2.85, 2.88, 2.88, 2.93, 2.93, 2.94, 2.95]}, "next_atom_beyond_those_A": 4.06, "Voronoi_volume_A3": 16.6, "from_the_nearest_Au_site_A": 0.02, "Bader_charge_e": 0.44}, "emptiest_Au_site_before_it_was_emptied": {"height_A": 3.98, "neighbours_A": {"Au": [2.88, 2.89, 2.89, 2.89, 2.92, 2.92, 2.92, 2.92, 2.94, 2.94, 3.0, 3.0]}, "next_atom_beyond_those_A": 4.1, "Voronoi_volume_A3": 17.7}, "nearest_atom_to_that_site_now_A": 2.67, "Cu_to_that_A": 5.07, "over_the_lowest_form_eV": {"r²SCAN": 0.0}}, {"form": "D", "Cu": {"height_A": 1.42, "neighbours_A": {"Au": [2.63, 2.69, 2.75, 2.76, 2.76, 2.8, 2.82, 2.85, 2.86]}, "next_atom_beyond_those_A": 3.81, "Voronoi_volume_A3": 18.4, "from_the_nearest_Au_site_A": 0.16, "Bader_charge_e": 0.41}, "emptiest_Au_site_before_it_was_emptied": {"height_A": 1.27, "neighbours_A": {"Au": [2.75, 2.86, 2.86, 2.88, 2.9, 2.9, 2.92, 2.92, 2.93, 2.93]}, "next_atom_beyond_those_A": 3.64, "Voronoi_volume_A3": 19.1}, "nearest_atom_to_that_site_now_A": 2.56, "Cu_to_that_A": 2.98, "over_the_lowest_form_eV": {"r²SCAN": 0.19}}, {"form": "E", "Cu": {"height_A": 0.61, "neighbours_A": {"Au": [2.72, 2.72, 2.73, 2.73, 2.73, 2.79, 2.79, 2.88, 2.88]}, "next_atom_beyond_those_A": 3.98, "Voronoi_volume_A3": 19.6, "from_the_nearest_Au_site_A": 0.01, "Bader_charge_e": 0.42}, "emptiest_Au_site_before_it_was_emptied": {"height_A": 1.27, "neighbours_A": {"Au": [2.75, 2.86, 2.86, 2.88, 2.9, 2.9, 2.92, 2.92, 2.93, 2.93]}, "next_atom_beyond_those_A": 3.64, "Voronoi_volume_A3": 19.1}, "nearest_atom_to_that_site_now_A": 2.71, "Cu_to_that_A": 2.75, "over_the_lowest_form_eV": {"r²SCAN": 0.22}}, {"form": "F", "Cu": {"height_A": 1.4, "neighbours_A": {"Au": [2.66, 2.8, 2.8, 2.8, 2.81, 2.82, 2.82, 2.82, 2.82]}, "next_atom_beyond_those_A": 3.81, "Voronoi_volume_A3": 19.9, "from_the_nearest_Au_site_A": 0.14, "Bader_charge_e": 0.43}, "emptiest_Au_site_before_it_was_emptied": {"height_A": 0.62, "neighbours_A": {"Au": [2.75, 2.84, 2.86, 2.86, 2.86, 2.86, 2.87, 2.87, 2.92, 2.92]}, "next_atom_beyond_those_A": 4.01, "Voronoi_volume_A3": 18.3}, "nearest_atom_to_that_site_now_A": 2.6, "Cu_to_that_A": 2.87, "over_the_lowest_form_eV": {"r²SCAN": 0.45}}], "lowest_form_over_the_lowest_state_of_Cu_here_eV": {"r²SCAN": 0.42, "PBEsol": 0.58, "RPBE": 0.29}, "main_hops": [{"hop": 1, "between_forms": ["one that isn't listed", "D"], "atoms_that_move_A": [["Au", 1.67]], "Au_at_the_top": {"height_A": 0.18, "neighbours_A": {"Au": [2.8, 2.81, 2.81, 2.82, 2.98, 3.05, 3.33, 3.34]}, "next_atom_beyond_those_A": 3.51, "Voronoi_volume_A3": 22.3, "Bader_charge_e": 0.01}, "top_over_the_lowest_form_eV": {"r²SCAN": 0.3}}, {"hop": 2, "between_forms": ["one that isn't listed", "one that isn't listed"], "atoms_that_move_A": [["Au", 1.89]], "Au_at_the_top": {"height_A": 0.1, "neighbours_A": {"Au": [2.81, 2.82, 2.82, 2.82, 3.03, 3.03, 3.12, 3.14, 3.41]}, "next_atom_beyond_those_A": 3.58, "Voronoi_volume_A3": 22.3, "Bader_charge_e": 0.01}, "top_over_the_lowest_form_eV": {"r²SCAN": 0.31}}, {"hop": 3, "between_forms": ["one that isn't listed", "one that isn't listed"], "atoms_that_move_A": [["Au", 1.47], ["Au", 1.43]], "Au_at_the_top": {"height_A": 0.27, "neighbours_A": {"Au": [2.8, 2.82, 2.83, 2.84, 2.95, 2.99, 2.99, 3.09, 3.3, 3.35, 3.41]}, "next_atom_beyond_those_A": 3.76, "Voronoi_volume_A3": 20.7, "Bader_charge_e": 0.01}, "top_over_the_lowest_form_eV": {"r²SCAN": 0.33}}, {"hop": 4, "between_forms": ["D", "D"], "atoms_that_move_A": [["Cu", 3.03]], "Cu_at_the_top": {"height_A": 1.3, "neighbours_A": {"Au": [2.57, 2.59, 2.6, 2.61, 2.74, 2.95]}, "next_atom_beyond_those_A": 3.31, "Voronoi_volume_A3": 19.6, "Bader_charge_e": 0.4}, "top_over_its_two_ends_eV": {"r²SCAN": [0.18, 0.18]}, "top_over_the_lowest_form_eV": {"r²SCAN": 0.37}}, {"hop": 5, "between_forms": ["one that isn't listed", "one that isn't listed"], "atoms_that_move_A": [["Au", 2.8], ["Au", 1.07]], "Au_at_the_top": {"height_A": 1.22, "neighbours_A": {"Au": [2.69, 2.71, 2.72, 2.77, 3.02, 3.14, 3.24, 3.35]}, "next_atom_beyond_those_A": 3.49, "Voronoi_volume_A3": 22.2, "Bader_charge_e": 0.0}, "top_over_the_lowest_form_eV": {"r²SCAN": 0.53}}, {"hop": 6, "between_forms": ["F", "one that isn't listed"], "atoms_that_move_A": [["Au", 2.74]], "Au_at_the_top": {"height_A": 1.7, "neighbours_A": {"Au": [2.71, 2.78, 2.78, 2.87, 2.92, 3.2, 3.35, 3.36, 3.4], "Cu": [3.2]}, "next_atom_beyond_those_A": 3.49, "Voronoi_volume_A3": 21.6, "Bader_charge_e": -0.02}, "top_over_the_lowest_form_eV": {"r²SCAN": 0.59}}, {"hop": 7, "between_forms": ["F", "E"], "atoms_that_move_A": [["Cu", 2.86]], "Cu_at_the_top": {"height_A": 0.48, "neighbours_A": {"Au": [2.82, 2.82, 2.87, 2.88, 2.94, 2.94, 3.14, 3.15, 3.21, 3.34, 3.55, 3.56, 3.6, 3.61]}, "next_atom_beyond_those_A": 4.32, "Voronoi_volume_A3": 21.2, "Bader_charge_e": 0.45}, "top_over_its_two_ends_eV": {"r²SCAN": [0.18, 0.41]}, "top_over_the_lowest_form_eV": {"r²SCAN": 0.63}}], "lowest_route_along_[1-10]": {"hops_in_a_repeat": 10, "repeat_A": {"[1-10]": 2.92, "[11-4]": 0.0}, "highest_hop": 4, "migration_barrier_eV": {"r²SCAN": 0.37, "PBEsol": 0.33, "RPBE": 0.42}}, "lowest_route_along_[11-4]": {"hops_in_a_repeat": 18, "repeat_A": {"[1-10]": 2.92, "[11-4]": 8.75}, "highest_hop": 7, "migration_barrier_eV": {"r²SCAN": 0.63, "PBEsol": 0.59, "RPBE": 0.6}}}, {"defect": "Cu as an interstitial, or on a site beside an interstitial Au atom", "searched": {"PET-MAD": {"starts": 140, "forms": 25, "paths": 351}, "r²SCAN": {"forms": 4, "paths": 5}}, "forms": [{"form": "A", "Cu": {"height_A": 0.57, "neighbours_A": {"Au": [2.45, 2.53, 2.54, 2.56, 2.62, 2.62, 2.66, 2.66]}, "next_atom_beyond_those_A": 3.57, "Voronoi_volume_A3": 14.8, "from_the_nearest_Au_site_A": 2.07, "Bader_charge_e": 0.37}, "over_the_lowest_form_eV": {"r²SCAN": 0.0}}, {"form": "B", "Cu": {"height_A": 1.98, "neighbours_A": {"Au": [2.78, 2.78, 2.8, 2.8, 2.83, 2.85, 2.85, 2.9, 2.91, 2.94, 2.95]}, "next_atom_beyond_those_A": 3.68, "Voronoi_volume_A3": 17.4, "from_the_nearest_Au_site_A": 0.2, "Bader_charge_e": 0.43}, "Au_atom_farthest_off_a_site": {"height_A": 0.65, "neighbours_A": {"Au": [2.59, 2.68, 2.68, 2.72, 2.72, 2.73, 2.78, 2.78]}, "next_atom_beyond_those_A": 3.44, "Voronoi_volume_A3": 16.9, "from_the_nearest_Au_site_A": 1.97}, "Cu_to_that_A": 3.68, "host_atoms_well_off_their_sites": 1, "over_the_lowest_form_eV": {"r²SCAN": 0.72}}], "lowest_form_over_the_lowest_state_of_Cu_here_eV": {"r²SCAN": 0.17, "PBEsol": 0.19, "RPBE": 0.24}, "main_hops": [{"hop": 1, "between_forms": ["A", "A"], "atoms_that_move_A": [["Cu", 2.9]], "Cu_at_the_top": {"height_A": 0.63, "neighbours_A": {"Au": [2.42, 2.43, 2.54, 2.59, 2.59, 2.63, 2.64]}, "next_atom_beyond_those_A": 3.48, "Voronoi_volume_A3": 15.6, "Bader_charge_e": 0.37}, "top_over_its_two_ends_eV": {"r²SCAN": [0.45, 0.45]}, "top_over_the_lowest_form_eV": {"r²SCAN": 0.45}}, {"hop": 2, "between_forms": ["B", "one that isn't listed"], "atoms_that_move_A": [["Au", 2.5], ["Au", 2.13]], "Au_at_the_top": {"height_A": 0.61, "neighbours_A": {"Au": [2.6, 2.6, 2.73, 2.78, 2.79, 2.8, 2.81]}, "next_atom_beyond_those_A": 3.15, "Voronoi_volume_A3": 18.2, "Bader_charge_e": -0.02}, "top_over_the_lowest_form_eV": {"r²SCAN": 0.86}}, {"hop": 3, "between_forms": ["A", "one that isn't listed"], "atoms_that_move_A": [["Cu", 2.64], ["Au", 2.11]], "Cu_at_the_top": {"height_A": 0.5, "neighbours_A": {"Au": [2.48, 2.5, 2.57, 2.6, 2.71]}, "next_atom_beyond_those_A": 2.98, "Voronoi_volume_A3": 17.7, "Bader_charge_e": 0.42}, "top_over_the_lowest_form_eV": {"r²SCAN": 0.88}}, {"hop": 4, "between_forms": ["A", "B"], "atoms_that_move_A": [["Au", 2.81], ["Cu", 2.69], ["Au", 2.44]], "Cu_at_the_top": {"height_A": 1.23, "neighbours_A": {"Au": [2.63, 2.64, 2.67, 2.7, 2.75, 2.83, 2.89, 3.0, 3.07]}, "next_atom_beyond_those_A": 3.45, "Voronoi_volume_A3": 18.1, "Bader_charge_e": 0.42}, "top_over_its_two_ends_eV": {"r²SCAN": [0.92, 0.19]}, "top_over_the_lowest_form_eV": {"r²SCAN": 0.92}}], "lowest_route_along_[1-10]": {"hops_in_a_repeat": 1, "repeat_A": {"[1-10]": 2.92, "[11-4]": 0.0}, "highest_hop": 1, "migration_barrier_eV": {"r²SCAN": 0.45, "PBEsol": 0.54, "RPBE": 0.41}}, "lowest_route_along_[11-4]": {"hops_in_a_repeat": 8, "repeat_A": {"[1-10]": 2.92, "[11-4]": 8.75}, "highest_hop": 4, "migration_barrier_eV": {"r²SCAN": 0.92, "PBEsol": 1.13, "RPBE": 0.77}}}], "result": {"in the perfect crystal": {"carried_in_r²SCAN_by": "Cu in place of Au, with one Au vacancy", "activation_energy_eV": {"r²SCAN": 0.94, "PBEsol": 1.25, "RPBE": 0.79}}, "along [1-10]": {"carried_in_r²SCAN_by": "Cu as an interstitial, or on a site beside an interstitial Au atom", "activation_energy_eV": {"r²SCAN": 0.62, "PBEsol": 0.73, "RPBE": 0.64}}, "along [11-4]": {"carried_in_r²SCAN_by": "Cu in place of Au, with one Au vacancy", "activation_energy_eV": {"r²SCAN": 1.04, "PBEsol": 1.17, "RPBE": 0.88}}, "segregation_energy_eV_negative_if_bound": {"r²SCAN": -0.01, "PBEsol": -0.01, "RPBE": -0.02}, "easiest_top_over_the_lowest_state_in_the_perfect_crystal_eV": {"r²SCAN": 0.62, "PBEsol": 0.72, "RPBE": 0.63}, "easiest_direction_less_the_perfect_crystal_eV": {"r²SCAN": -0.32, "PBEsol": -0.52, "RPBE": -0.14}, "agreement": "The methods agree on the sign. In r²SCAN, PBEsol and RPBE the activation energy is lower along the boundary. They span 0.38 eV, or 73% of the largest.", "with_the_segregation_energy_counted": {"about": "That difference plus the segregation energy is the change in the activation energy of the flux of Cu, while it's dilute and in equilibrium with the perfect crystal. A strongly bound one soon fills its sites, and then gains less.", "easiest_direction_less_the_perfect_crystal_eV": {"r²SCAN": -0.32, "PBEsol": -0.52, "RPBE": -0.16}, "agreement": "The methods agree on the sign. In r²SCAN, PBEsol and RPBE that flux has a lower activation energy along the boundary. They span 0.36 eV, or 69% of the largest."}, "log10_rates": {"about": "The common logarithm of (kT/h) exp(−E/kT), per second, with that activation energy as E. The prefactor is assumed, and entropies and correlation are left out, so it may be off by a few powers of ten.", "at_100_C": {"easiest direction": {"r²SCAN": 4.5, "PBEsol": 3.0, "RPBE": 4.2, "spread": 1.5}, "perfect crystal": {"r²SCAN": 0.2, "PBEsol": -4.0, "RPBE": 2.2, "spread": 6.2}}, "at_400_C": {"easiest direction": {"r²SCAN": 8.5, "PBEsol": 7.7, "RPBE": 8.4, "spread": 0.8}, "perfect crystal": {"r²SCAN": 6.1, "PBEsol": 3.8, "RPBE": 7.2, "spread": 3.4}}}}, "structures": {"of": "Cu as an interstitial, or on a site beside an interstitial Au atom, at the boundary, relaxed in r²SCAN", "cell_A": [[8.7493, 0.0, 0.0], [0.0, 8.7493, 0.0], [0.0, 0.0, 26.8131]], "boundary_at_z_A": 13.41, "symbols": "Au Au Au Au Au Au Au Au Au Au Au Au Au Au Au Au Au Au Au Au Au Au Au Au Au Au Au Au Au Au Au Au Au Au Au Au Au Au Au Au Au Au Au Au Au Au Au Au Au Au Au Au Au Au Au Au Au Au Au Au Au Au Au Au Au Au Au Au Au Au Au Au Au Au Au Au Au Au Au Au Au Au Au Au Au Au Au Au Au Au Au Au Au Au Au Au Au Au Au Au Au Au Au Au Au Au Au Au Au Au Au Au Au Au Cu", "lowest_form_A": [[2.19, 2.27, 0.62], [0.73, 4.65, 1.27], [2.19, 7.1, 1.82], [0.73, 2.72, 25.0], [2.19, 0.27, 25.54], [0.73, 6.65, 26.2], [5.1, 2.27, 0.62], [3.65, 4.65, 1.27], [5.1, 7.1, 1.82], [3.65, 2.72, 25.0], [5.1, 0.27, 25.54], [3.65, 6.65, 26.2], [8.02, 2.27, 0.62], [6.56, 4.65, 1.27], [8.02, 7.1, 1.82], [6.56, 2.72, 25.0], [8.02, 0.27, 25.54], [6.56, 6.65, 26.2], [0.73, 0.7, 2.49], [2.18, 3.14, 3.3], [0.72, 5.62, 3.97], [2.18, 8.03, 4.58], [0.72, 1.69, 5.32], [2.17, 4.15, 5.98], [0.71, 6.59, 6.68], [2.17, 0.24, 7.34], [0.72, 2.72, 8.06], [2.15, 5.15, 8.71], [0.71, 7.55, 9.44], [2.15, 1.22, 10.06], [0.73, 3.74, 10.88], [0.71, 8.55, 12.18], [2.17, 2.18, 12.78], [0.73, 6.51, 14.02], [2.1, 4.11, 14.84], [0.7, 1.65, 15.22], [2.16, 8.1, 15.97], [0.71, 5.66, 16.78], [2.18, 3.14, 17.46], [0.72, 0.74, 18.04], [2.18, 7.09, 18.77], [0.72, 4.63, 19.47], [2.18, 2.2, 20.15], [0.72, 8.52, 20.81], [2.18, 6.06, 21.5], [0.72, 3.66, 22.22], [2.18, 1.24, 22.85], [0.73, 7.52, 23.5], [2.19, 5.07, 24.32], [3.64, 0.69, 2.48], [5.11, 3.14, 3.3], [3.64, 5.61, 3.96], [5.11, 8.03, 4.58], [3.64, 1.67, 5.27], [5.11, 4.15, 5.98], [3.64, 6.58, 6.66], [5.11, 0.24, 7.34], [3.64, 2.65, 7.92], [5.13, 5.15, 8.71], [3.64, 7.54, 9.39], [5.12, 1.22, 10.06], [3.64, 3.6, 10.52], [5.11, 6.12, 11.53], [3.63, 8.55, 12.11], [5.1, 2.18, 12.78], [3.64, 6.64, 14.09], [5.16, 4.11, 14.84], [3.64, 1.66, 15.23], [5.11, 8.1, 15.96], [3.64, 5.64, 16.77], [5.1, 3.14, 17.46], [3.64, 0.74, 18.05], [5.1, 7.09, 18.77], [3.64, 4.64, 19.48], [5.1, 2.19, 20.15], [3.64, 8.52, 20.81], [5.1, 6.06, 21.5], [3.64, 3.66, 22.23], [5.1, 1.24, 22.85], [3.64, 7.52, 23.5], [5.1, 5.07, 24.32], [6.56, 0.7, 2.49], [8.02, 3.14, 3.32], [6.57, 5.62, 3.97], [8.02, 8.04, 4.59], [6.56, 1.69, 5.32], [8.02, 4.15, 6.02], [6.57, 6.59, 6.68], [8.02, 0.27, 7.38], [6.55, 2.72, 8.06], [8.01, 5.13, 8.8], [6.57, 7.55, 9.44], [8.01, 1.29, 10.09], [6.54, 3.74, 10.88], [8.01, 6.08, 11.6], [6.56, 8.55, 12.18], [8.01, 2.2, 12.78], [6.54, 6.51, 14.02], [8.01, 4.15, 14.72], [6.57, 1.65, 15.22], [8.01, 8.06, 15.92], [6.57, 5.65, 16.78], [8.02, 3.16, 17.4], [6.57, 0.74, 18.04], [8.02, 7.1, 18.78], [6.56, 4.63, 19.47], [8.02, 2.2, 20.13], [6.56, 8.52, 20.81], [8.02, 6.07, 21.5], [6.56, 3.66, 22.22], [8.02, 1.24, 22.85], [6.56, 7.52, 23.5], [8.02, 5.07, 24.32], [2.16, 6.12, 11.53], [3.64, 4.4, 12.84]], "top_of_the_easiest_route_A": [[2.19, 2.27, 0.62], [0.73, 4.65, 1.27], [2.19, 7.1, 1.82], [0.73, 2.72, 25.0], [2.19, 0.27, 25.54], [0.73, 6.65, 26.2], [5.1, 2.27, 0.62], [3.65, 4.65, 1.27], [5.1, 7.1, 1.82], [3.65, 2.72, 25.0], [5.1, 0.27, 25.54], [3.65, 6.65, 26.2], [8.02, 2.27, 0.62], [6.56, 4.65, 1.27], [8.02, 7.1, 1.82], [6.56, 2.72, 25.0], [8.02, 0.27, 25.54], [6.56, 6.65, 26.2], [0.73, 0.7, 2.48], [2.19, 3.16, 3.3], [0.73, 5.64, 3.96], [2.18, 8.07, 4.58], [0.72, 1.74, 5.3], [2.18, 4.18, 6.0], [0.72, 6.63, 6.65], [2.18, 0.34, 7.32], [0.72, 2.76, 8.05], [2.18, 5.19, 8.7], [0.66, 7.7, 9.3], [2.18, 1.3, 10.1], [0.72, 3.75, 10.82], [0.65, 8.57, 12.21], [2.17, 2.08, 12.84], [0.73, 6.44, 14.01], [2.17, 3.9, 15.1], [0.67, 1.52, 15.22], [2.18, 7.98, 15.93], [0.71, 5.6, 16.79], [2.18, 3.04, 17.64], [0.71, 0.66, 18.02], [2.18, 7.03, 18.78], [0.71, 4.6, 19.5], [2.18, 2.13, 20.23], [0.72, 8.47, 20.8], [2.18, 6.04, 21.51], [0.72, 3.64, 22.24], [2.18, 1.2, 22.88], [0.72, 7.5, 23.5], [2.19, 5.07, 24.33], [3.65, 0.7, 2.48], [5.1, 3.17, 3.31], [3.64, 5.64, 3.96], [5.11, 8.07, 4.58], [3.65, 1.74, 5.3], [5.1, 4.19, 6.01], [3.65, 6.63, 6.65], [5.12, 0.34, 7.32], [3.64, 2.76, 8.06], [5.1, 5.2, 8.77], [3.7, 7.7, 9.3], [5.11, 1.32, 10.09], [3.64, 3.75, 10.82], [5.08, 6.11, 11.55], [3.7, 8.57, 12.21], [5.11, 2.22, 12.78], [3.63, 6.44, 14.0], [5.08, 4.1, 14.75], [3.68, 1.53, 15.21], [5.11, 7.98, 15.9], [3.65, 5.6, 16.79], [5.09, 3.1, 17.41], [3.66, 0.65, 18.02], [5.11, 7.04, 18.76], [3.66, 4.6, 19.5], [5.1, 2.15, 20.12], [3.65, 8.47, 20.8], [5.11, 6.04, 21.5], [3.65, 3.64, 22.24], [5.1, 1.22, 22.84], [3.65, 7.5, 23.5], [5.11, 5.07, 24.32], [6.56, 0.7, 2.48], [8.02, 3.17, 3.3], [6.56, 5.64, 3.97], [8.02, 8.07, 4.58], [6.56, 1.75, 5.3], [8.02, 4.19, 6.01], [6.56, 6.64, 6.68], [7.99, 0.34, 7.32], [6.56, 2.79, 8.06], [8.02, 5.2, 8.77], [6.56, 7.6, 9.43], [8.0, 1.32, 10.08], [6.55, 3.78, 10.87], [8.03, 6.11, 11.56], [6.55, 8.54, 12.18], [8.0, 2.21, 12.78], [6.55, 6.44, 13.98], [8.02, 4.09, 14.75], [6.55, 1.62, 15.21], [7.99, 7.98, 15.9], [6.55, 5.58, 16.75], [8.03, 3.1, 17.41], [6.56, 0.69, 18.0], [8.0, 7.04, 18.76], [6.56, 4.58, 19.45], [8.02, 2.15, 20.12], [6.56, 8.49, 20.79], [8.01, 6.04, 21.5], [6.56, 3.63, 22.22], [8.02, 1.22, 22.84], [6.56, 7.51, 23.5], [8.02, 5.07, 24.32], [2.18, 6.46, 11.22], [2.17, 4.62, 12.78]]}, "notes_on_the_results": {"doubts": ["For Cu as an interstitial, or on a site beside an interstitial Au atom, at the boundary: its highest hop along [11-4] moves 3 atoms at once, by 7.9 Å in all, in a cell only 8.7 Å wide, so its barrier may depend on that width."]}, "run_times": ["search for forms and paths on the learned potential PET-MAD, 22 runs (107 to 115 atoms): 2 to 2,084 s each on 8 vCPUs (AMD EPYC, Intel Xeon).", "search for forms and paths on the learned potential PET-MAD, 2 runs (113 to 115 atoms): 912 to 1,563 s each on 16 vCPUs (AMD EPYC).", "r²SCAN relaxations of forms, paths and saddles in the DFT code, 77 runs (107 to 115 atoms): 88 to 1,380 s each on 8 vCPUs (AMD EPYC, Intel Xeon).", "r²SCAN single point, with a search for lower electronic states, in the DFT code, 22 runs (107 to 115 atoms): 35 to 47 s each on one H200.", "r²SCAN single point, with a search for lower electronic states, in the DFT code, 6 runs (113 to 115 atoms): 38 to 45 s each on one H100.", "PBEsol stresses of the perfect crystal, for its lattice, in the DFT code (1 atoms): 5 s on 16 vCPUs (AMD EPYC).", "PBEsol single point, with a search for lower electronic states, in the DFT code, 13 runs (107 to 115 atoms): 18 to 25 s each on one H200.", "RPBE stresses of the perfect crystal, for its lattice, in the DFT code (1 atoms): 8 s on 16 vCPUs (AMD EPYC).", "RPBE single point, with a search for lower electronic states, in the DFT code, 12 runs (107 to 115 atoms): 15 to 44 s each on one H200.", "RPBE single point, with a search for lower electronic states, in the DFT code, 4 runs (107 to 113 atoms): 14 to 27 s each on one H100.", "PBEsol single point, with a search for lower electronic states, in the DFT code, 3 runs (115 atoms): 19 to 21 s each on one H100.", "r²SCAN single point, with a search for lower electronic states, in the DFT code, 2 runs (108 to 114 atoms): 219 to 383 s each on 16 vCPUs (AMD EPYC).", "PBEsol single point, with a search for lower electronic states, in the DFT code, 2 runs (108 to 114 atoms): 100 to 260 s each on 16 vCPUs (AMD EPYC).", "RPBE single point, with a search for lower electronic states, in the DFT code, 2 runs (108 to 114 atoms): 82 to 260 s each on 16 vCPUs (AMD EPYC)."]}